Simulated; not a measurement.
{"title": "Ordered monolayers of R–PO(OH)₂ (R = octadecyl) on bare Ta(110)", "method": "Plane-wave PAW DFT in VASP 6.6.1, at 0 K with no vibrations. rev-vdW-DF2 relaxed the structures, and r²SCAN+rVV10, optB88-vdW and BEEF-vdW are single points on those. The three vdW-DFs use VASP's recommended PAW datasets at 500 eV, and r²SCAN+rVV10 harder ones at 600 eV. The single points have real-space projectors, a dipole correction and on a metal a finer mesh of k-points than the relaxations. Smearing is Gaussian, of 0.15 eV on a metal and otherwise 0.03, and energies are extrapolated to none. At each density, rigid molecules with extended chains were packed from random starts, the learned potential PET-MAD-S with D3 relaxed and varied the best of those, and DFT relaxed the lowest few. The free molecule is the lowest of up to four conformers, with its chain extended.", "known_errors": "This kind of calculation missed our marks against measured monolayers, each of which was compared at its measured density, or else at the one with the lowest energy per molecule. For 33 layers the change of work function was off by 0.5 to 0.6 eV (69 to 87%, by the functional), mostly too negative, which is about as poor as guessing one value. Only 8 of those were measured from a clean face, and there rev-vdW-DF2 was off by 0.4 eV (56%). The tilts of 22 were off by 23° (109%), mostly too large. The thicknesses of 13 were off by 18%, and the densities of 18 by 19%, both mostly too small. The energies are unchecked. A second, harder search of 55 random layers found a packing over 0.1 eV lower for 3 of them, by up to 0.3 eV (16%). It moved their changes of work function, which depend strongly on the packing, by about 0.14 eV (12%) on average, and by up to 1.6 eV. Finer k-points moved 16 layers' energies by at most 0.02 eV (0.3% on average). The layer is a perfect crystal with at most three molecules in its cell, on a flat face. So small a cell can space the heads unevenly, which overstates a layer's crowding. A real layer has disordered chains, domains and pinholes, and may rebuild the face, as thiolates do on Cu, Ag and Au by binding adatoms. The search started from the stated form of the head, with acidic protons free to move, so another form may be lower. No barrier to forming the layer, or to its falling apart, was calculated. The energies leave out the entropy that a gas loses on binding, and any solvent, so they don't by themselves say which density forms. ", "face": {"name": "bare Ta(110)", "made": "The slab was cut from the bulk crystal, with 4 atomic layers. The lowest 2 are held at the bulk's places. It keeps the lattice constants of r²SCAN+rVV10, and was relaxed again in each layer's own cell."}, "molecule": {"formula": "C₁₈H₃₉O₃P", "smiles": "OP(=O)(O)CCCCCCCCCCCCCCCCCC", "R": "octadecyl"}, "equation": "R–PO(OH)₂ → RPO₃* + H₂", "notation": "* marks what is on the face, and a negative energy is downhill from the clean face and the gas. A tilt is from the face's normal, and the thickness runs from the clean face's highest atom to each molecule's highest, both other than H, and is averaged over the cell's molecules. The change of work function is that of the vacuum level over the face, against that under the slab.", "layers": [{"molecules_per_nm²": 5.21, "area_per_molecule_Å²": 19.2, "molecules_in_the_cell": 2, "k_points": "6×8", "energy_of_the_equation_per_molecule_eV": {"rev-vdW-DF2": -5.0, "r²SCAN+rVV10": -5.43, "optB88-vdW": -5.76, "BEEF-vdW": -4.19}, "energy_per_area_in_rev-vdW-DF2_eV_per_nm²": -26.1, "change_of_work_function_eV": {"rev-vdW-DF2": -2.93, "r²SCAN+rVV10": -3.16, "optB88-vdW": -2.87, "BEEF-vdW": -2.84}, "work_function_of_the_clean_slab_eV": {"rev-vdW-DF2": 5.04, "r²SCAN+rVV10": 5.02, "optB88-vdW": 4.99, "BEEF-vdW": 5.01}, "tilt_of_each_tail_degrees": [25, 26], "thickness_Å": 23.6, "gauche_bonds_within_the_cell's_tails": 0, "each_molecule's_bonds_to_the_face_Å": ["O–Ta 2.17, O–Ta 2.18, O–Ta 2.22, O–Ta 2.30, O–Ta 2.47", "O–Ta 2.19, O–Ta 2.24, O–Ta 2.24, O–Ta 2.26, O–Ta 2.44, O–Ta 2.63"], "packings_relaxed_with_the_potential": 80, "DFT's_other_packings_above_it_eV_per_molecule": [0.0, 0.03]}, {"molecules_per_nm²": 4.35, "area_per_molecule_Å²": 23.0, "molecules_in_the_cell": 1, "k_points": "8×10", "energy_of_the_equation_per_molecule_eV": {"rev-vdW-DF2": -5.22, "r²SCAN+rVV10": -5.52, "optB88-vdW": -6.0, "BEEF-vdW": -4.82}, "energy_per_area_in_rev-vdW-DF2_eV_per_nm²": -22.7, "change_of_work_function_eV": {"rev-vdW-DF2": -2.15, "r²SCAN+rVV10": -2.34, "optB88-vdW": -2.08, "BEEF-vdW": -2.04}, "work_function_of_the_clean_slab_eV": {"rev-vdW-DF2": 5.04, "r²SCAN+rVV10": 5.01, "optB88-vdW": 4.99, "BEEF-vdW": 5.01}, "tilt_of_each_tail_degrees": [37], "thickness_Å": 21.4, "gauche_bonds_within_the_cell's_tails": 0, "each_molecule's_bonds_to_the_face_Å": ["O–Ta 2.06, O–Ta 2.06, O–Ta 2.07"], "packings_relaxed_with_the_potential": 80, "DFT's_other_packings_above_it_eV_per_molecule": [0.14, 0.15]}, {"molecules_per_nm²": 3.72, "area_per_molecule_Å²": 26.8, "molecules_in_the_cell": 2, "k_points": "4×8", "energy_of_the_equation_per_molecule_eV": {"rev-vdW-DF2": -5.52, "r²SCAN+rVV10": -5.97, "optB88-vdW": -6.26, "BEEF-vdW": -4.83}, "energy_per_area_in_rev-vdW-DF2_eV_per_nm²": -20.6, "change_of_work_function_eV": {"rev-vdW-DF2": -2.66, "r²SCAN+rVV10": -2.87, "optB88-vdW": -2.62, "BEEF-vdW": -2.58}, "work_function_of_the_clean_slab_eV": {"rev-vdW-DF2": 5.05, "r²SCAN+rVV10": 5.01, "optB88-vdW": 4.99, "BEEF-vdW": 5.01}, "tilt_of_each_tail_degrees": [50, 50], "thickness_Å": 18.0, "gauche_bonds_within_the_cell's_tails": 0, "each_molecule's_bonds_to_the_face_Å": ["O–Ta 2.19, O–Ta 2.20, O–Ta 2.22, O–Ta 2.28, O–Ta 2.35", "O–Ta 2.20, O–Ta 2.21, O–Ta 2.22, O–Ta 2.27, O–Ta 2.36"], "packings_relaxed_with_the_potential": 78, "DFT's_other_packings_above_it_eV_per_molecule": [0.08, 0.27]}], "between_the_densities": {"molecules_per_nm²_with_the_lowest_energy_per_molecule": {"rev-vdW-DF2": 3.72, "r²SCAN+rVV10": 3.72, "optB88-vdW": 3.72, "BEEF-vdW": 3.72}, "one_density_is_within_0.05_eV_of_the_lowest_in_every_method": true, "energy_of_each_added_molecule_eV": {"from 3.72 to 4.35 per nm²": {"rev-vdW-DF2": -3.4, "r²SCAN+rVV10": -2.8, "optB88-vdW": -4.4, "BEEF-vdW": -4.8}, "from 4.35 to 5.21 per nm²": {"rev-vdW-DF2": -3.9, "r²SCAN+rVV10": -5.0, "optB88-vdW": -4.6, "BEEF-vdW": -1.0}}, "note": "An added molecule's energy is a small difference between two layers, which magnifies their errors several times."}, "structure_of_one_layer": {"molecules_per_nm²": 4.35, "cell_Å": [[4.754, 2.689, 0.0], [-3.803, 2.689, 0.0], [0.0, 0.0, 54.0]], "atoms_Å": ["Ta 0.95 1.34 1.00 held", "Ta 1.90 2.69 3.33 held", "Ta -1.91 1.33 5.63", "Ta -0.98 2.67 8.04", "Ta 0.00 4.03 1.00 held", "Ta 0.00 0.00 3.33 held", "Ta 0.96 1.36 5.62", "Ta 1.91 2.67 8.07", "Ta -1.90 1.34 1.00 held", "Ta -0.95 2.69 3.33 held", "Ta 0.00 4.03 5.65", "Ta 0.02 0.04 8.00", "O 1.74 2.83 10.11", "P 0.52 3.68 10.57", "O -0.78 3.00 10.07", "O 0.70 5.13 10.03", "C 0.49 3.80 12.36", "C 1.67 4.60 12.92", "C 1.51 4.87 14.42", "C 2.64 5.71 15.02", "C 2.42 6.07 16.49", "C 3.53 6.93 17.08", "C 3.28 7.34 18.53", "C 4.40 8.20 19.13", "C 4.13 8.63 20.57", "C 5.25 9.49 21.16", "C 4.97 9.94 22.60", "C 6.09 10.80 23.20", "C 5.80 11.25 24.63", "C 6.92 12.11 25.23", "C 6.63 12.55 26.67", "C 7.74 13.40 27.28", "C 7.45 13.83 28.72", "C 8.57 14.68 29.33", "H 0.44 2.78 12.77", "H -0.47 4.30 12.61", "H 2.62 4.06 12.73", "H 1.76 5.56 12.38", "H 0.55 5.39 14.59", "H 1.44 3.91 14.97", "H 2.74 6.65 14.43", "H 3.61 5.18 14.90", "H 1.45 6.60 16.59", "H 2.31 5.14 17.08", "H 3.66 7.84 16.46", "H 4.50 6.38 17.02", "H 3.14 6.43 19.16", "H 2.32 7.89 18.59", "H 5.35 7.64 19.08", "H 4.55 9.10 18.50", "H 3.98 7.74 21.20", "H 3.17 9.20 20.61", "H 5.41 10.38 20.53", "H 6.20 8.93 21.13", "H 4.81 9.05 23.24", "H 4.02 10.51 22.63", "H 6.25 11.69 22.56", "H 7.04 10.23 23.17", "H 5.64 10.36 25.27", "H 4.85 11.82 24.66", "H 7.08 13.00 24.60", "H 7.87 11.54 25.21", "H 5.68 13.12 26.69", "H 6.46 11.66 27.30", "H 7.91 14.30 26.66", "H 8.69 12.84 27.25", "H 6.50 14.39 28.75", "H 7.29 12.93 29.35", "H 8.33 14.99 30.36", "H 9.52 14.13 29.36", "H 8.73 15.60 28.73"]}, "run_times": ["rev-vdW-DF2 relaxation of a molecule in VASP, with the learned potential PET-MAD-S choosing the steps, 3 runs (61 atoms): 573 to 789 s each on 32 vCPUs (AMD EPYC).", "single points of a molecule in VASP, in rev-vdW-DF2, optB88-vdW, BEEF-vdW (61 atoms): 480 s on 32 vCPUs (AMD EPYC).", "single points of a molecule in VASP, in r²SCAN+rVV10 (61 atoms): 666 s on 32 vCPUs (Intel Xeon).", "rev-vdW-DF2 relaxation of a molecule in VASP, with the learned potential PET-MAD-S choosing the steps (2 atoms): 160 s on 8 vCPUs (AMD EPYC).", "single points of a molecule in VASP, in rev-vdW-DF2, optB88-vdW, BEEF-vdW (2 atoms): 206 s on 8 vCPUs (AMD EPYC).", "single points of a molecule in VASP, in r²SCAN+rVV10 (2 atoms): 183 s on 8 vCPUs (AMD EPYC).", "search over packings with the learned potential PET-MAD-S and D3, 2 runs (138 to 146 atoms): 557 to 1,039 s each on 32 vCPUs (AMD EPYC).", "rev-vdW-DF2 relaxation in VASP, with the learned potential PET-MAD-S choosing the steps, 9 runs (71 to 146 atoms): 1,541 to 13,932 s each on 32 vCPUs (AMD EPYC, Intel Xeon).", "rev-vdW-DF2 relaxation in VASP, with the learned potential PET-MAD-S choosing the steps, 6 runs (12 to 28 atoms): 751 to 2,103 s each on 16 vCPUs (AMD EPYC, Intel Xeon).", "single points in VASP, in rev-vdW-DF2, optB88-vdW, BEEF-vdW, 3 runs (71 to 146 atoms): 2,394 to 9,806 s each on 32 vCPUs (AMD EPYC, Intel Xeon).", "single points in VASP, in r²SCAN+rVV10, 6 runs (12 to 146 atoms): 2,984 to 17,330 s each on 32 vCPUs (AMD EPYC).", "single points in VASP, in rev-vdW-DF2, with spin, 3 runs (71 to 146 atoms): 1,150 to 2,508 s each on 32 vCPUs (AMD EPYC).", "single points in VASP, in rev-vdW-DF2, optB88-vdW, BEEF-vdW, 3 runs (12 to 28 atoms): 3,266 to 6,246 s each on 16 vCPUs (AMD EPYC).", "search over packings with the learned potential PET-MAD-S and D3 (71 atoms): 497 s on 16 vCPUs (AMD EPYC)."]}